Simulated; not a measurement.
{"reaction": "HCl + Si(NH2)4 → NH3 + SiCl(NH2)3", "site": "Si(NH2)4 stands for an amino group. The surface is silicon nitride.", "what": "Exchange. It breaks H–Cl and Si–N, and makes H–N and Si–Cl.", "about": "In area-selective deposition, unwanted growth often starts at a few sites or flaws of the surface that should stay bare. This is one first reaction at such a site, of a precursor, a fragment of one, an inhibitor, a co-reactant or a by-product. The second reactant is a small molecule that stands for one site of a surface, and its other groups only cap the bonds that would go on into the solid. It's free in the gas, so it lacks the solid's stiffness, crowding and neighbouring sites, and a cap that bends round and binds can set a value or a trend. Each molecule is taken as a monomer, though some dimerise, as many of Al's do. The entropies and rates are those of two free molecules, so they don't give a chance of sticking to a surface. The reaction was listed by rule, so the same pair may react faster in another way, and its molecules may never have been made. A complex may be held by a cap, and needn't be the lowest. Formulas show which atoms were joined at the start, and no multiple bonds.", "method": {"program": "PySCF 2.15.1, in Gaussian basis sets with density fitting. Elements beyond Kr have scalar-relativistic core potentials, and lighter ones no relativity.", "search": "The learned potential OrbMol-v2 searched each molecule's shapes, conformers and spins. It sought the path from random guesses with the bonds half made, and by drawing the free molecules together, and followed each saddle down on both sides. Isomers of one complex are taken to interconvert freely.", "structures": "The lowest few forms of each molecule and the lowest path's saddles were relaxed in ωB97X-D3(BJ), in def2-TZVP with def2-SVP on C and H. So were that path's intermediates, and the reactants' complex and the deepest one where the potential binds them by over 34 kJ/mol, in one whole spin. That functional also gave the harmonic vibrations (by finite differences), the dipoles, the Mayer bond orders and the Hirshfeld charges, whose free atoms are spherical, spin-restricted Hartree–Fock ones.", "energies": "Single points on those structures in def2-TZVPD, with no counterpoise correction. ωB97M-V is the main method, and each molecule has the spin that is lowest in it. Open shells are unrestricted, and so is a singlet saddle, pair's complex or molecule with a partly filled d shell, where ωB97X-D3(BJ) finds that lower. Those states were tested for stability only in that functional, from which the others start. The d⁰ molecules of Cr, Ru and Os were tested too, unless a doubt says otherwise, but are taken as open shells only where all four functionals prefer that by 8 kJ/mol or more, since exact exchange favours it. Other singlet molecules are restricted and untested. r²SCAN has no exact exchange, and usually puts barriers too low. Spin–orbit coupling is left out, but for the levels of free O, OH and halogen atoms, which are from separate first-order PBE0 runs in our DFT code.", "CCSD(T)": "On restricted Hartree–Fock orbitals with a frozen core, in def2-TZVPP, plus MP2's change on going to def2-QZVPP. It isn't extrapolated to a complete basis. Transition metals' outer s and p shells, and the d shells of Ga to Br and In to I, are correlated in these valence bases with no counterpoise correction, which overbinds their saddles and complexes (by up to 26 kJ/mol, or 39%, in a few tests in MP2).", "thermal_terms": "Ideal gases at 1 bar, of rigid rotors with unscaled harmonic vibrations, each in one conformer. The entropy of modes under about 100 cm⁻¹ is damped by Grimme's formula. All the methods share these terms.", "rates": "Transition-state theory from the free reactants over each saddle, with Eckart's tunnelling. That is in series with their meeting, as hard spheres 5 Å across, and with the products' parting, by detailed balance with such a meeting (or for a single product, with its falling apart at kT/h). They're forward rates, in the limit of high pressure, with any complex in a steady state. An error of 10 kJ/mol changes one eightfold at 300 °C. The shared entropies' error can be tenfold too, and isn't in the spread.", "starts": "The second search also started from saddles that further searches had found on the potential, mostly by starting from the same molecule's at other sites."}, "known_errors": ["Against measurements on small molecules, ωB97M-V missed three of our five marks. Its reaction enthalpies are off by 7 kJ/mol on average (8%) in 27 cases with no transition metal, which passed, and by 20 (24%) in 14 with one, which missed. Its 16 rates of abstraction are off threefold on average, which passed. Its 12 other rates are off twentyfold, and their changes between like cases by 106%, which missed. The worst are its only two of transition metals: Ti(NMe2)4 with NH3 is ten million times too slow, for no known reason, and Fe(CO)4 with H2, which changes spin, 20,000 times too fast. Its 20 activation energies are off by 7 kJ/mol (42%), which missed. In that order CCSD(T), which lacks that Ti case, is off by 6%, 16%, elevenfold, eightfold and 21%. Four more cases have no calculated rate. Nearly all the rates are of silanes and germanes, and none is of Mo, W, Ru, Rh or Ir, nor of an exchange between centres, a silylation, an addition to an oxo or a transfer of O.", "DFT refines only the potential's lowest saddle for a stage, unless that fails. ", "No site's model was checked against a measurement on a surface. So a small difference between two sites may be chance."], "molecules": {"HCl": {"spin": "singlet", "reacting_bonds": ["H–Cl 1.28 Å, order 0.99"], "dipole_D": 1.26, "symmetry_number": 1}, "Si(NH2)4": {"spin": "singlet", "reacting_bonds": ["Si–N 1.72 Å, order 1.18"], "charges_e": ["Si +0.46"], "dipole_D": 0.01, "symmetry_number": 4}, "NH3": {"spin": "singlet", "reacting_bonds": ["H–N 1.01 Å, order 1.00"], "dipole_D": 1.7, "symmetry_number": 3}, "SiCl(NH2)3": {"spin": "singlet", "reacting_bonds": ["Si–Cl 2.07 Å, order 1.10"], "charges_e": ["Si +0.44"], "dipole_D": 2.49, "symmetry_number": 1}}, "reaction_enthalpy_at_298_K_kJ_mol": {"ωB97M-V": -41.0, "PW6B95-D3(BJ)": -43.7, "PBE0-D3(BJ)": -44.3, "r²SCAN-D4": -43.3, "CCSD(T)": -38.1, "range": "6.2 kJ/mol, 15% of their mean size", "signs": "agree"}, "of_which_zero_point_kJ_mol": 5.8, "reaction_entropy_at_298_K_J_mol_K": 24.8, "ωB97M-V_reaction_free_energy_at_1_bar_kJ_mol": {"100 °C": -50.1, "200 °C": -52.3, "300 °C": -54.3, "400 °C": -56.2}, "doubts": ["Some of these results are doubtful; see the notes after them."], "notes_on_the_results": {"doubts": ["The highest saddle is also held by another of the model's groups (Cl–H 2.16 Å, order 0.14). Unless that is a neighbouring group of the site itself, a surface may not offer it, so the saddle may lie too low.", "Its highest saddle lies below the free reactants in electronic energy, where transition-state theory overstates the rate. No barrier was sought on the way into the complex before it."]}, "run_times": ["search over shapes, conformers and spins, with the learned potential OrbMol-v2, 4 runs (2 to 13 atoms): 10 to 44 s each on 4 vCPUs (AMD EPYC).", "ωB97X-D3(BJ) relaxations and vibrations, and single points in four functionals, in PySCF, 2 runs (2 to 4 atoms): 8 to 16 s each on 4 vCPUs (AMD EPYC).", "ωB97X-D3(BJ) relaxations and vibrations, and single points in four functionals, in PySCF, 2 runs (11 to 13 atoms): 249 to 255 s each on 8 vCPUs (AMD EPYC).", "search for a reaction's path, with the learned potential OrbMol-v2, 2 runs (15 atoms): 742 to 1,050 s each on 16 vCPUs (AMD EPYC).", "ωB97X-D3(BJ) saddle search and vibrations, and single points in four functionals, in PySCF, 4 runs (15 atoms): 501 to 1,440 s each on 8 vCPUs (AMD EPYC).", "ωB97X-D3(BJ) relaxation of a complex, its vibrations, and single points in four functionals, in PySCF, 4 runs (15 atoms): 710 to 888 s each on 8 vCPUs (AMD EPYC).", "CCSD(T) in a triple-zeta basis, and MP2 in that and a quadruple-zeta one, in PySCF, 3 runs (15 atoms): 1,025 to 2,141 s each on 16 vCPUs (AMD EPYC).", "CCSD(T) in a triple-zeta basis, and MP2 in that and a quadruple-zeta one, in PySCF, 2 runs (2 to 4 atoms): 4 to 8 s each on 4 vCPUs (AMD EPYC).", "CCSD(T) in a triple-zeta basis, and MP2 in that and a quadruple-zeta one, in PySCF, 2 runs (11 to 13 atoms): 298 to 657 s each on 8 vCPUs (AMD EPYC)."]}